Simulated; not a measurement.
{"fragment": "HF", "formula": "HF", "covered_by": "F*, about 13.6 a nm²", "face": "Ir(111)", "about": "Part of a network of reactions for the thermal atomic layer deposition of Ir on itself. The slab was cut from the crystal at rev-vdW-DF2's lattice (a = 3.859 Å), and is 11.1 Å thick, with its lowest 67% of atoms held. In rev-vdW-DF2's tests of this slab with Cl, CO and an adatom, a finer k-mesh than the energies' moved an energy of adsorption by up to 0.02 eV (1.0%), a wider cell (where the site was the same) by 0.05 eV (2.3%), and more held layers by 0.06 eV (2.9%), where the percentages are of those energies' mean size.", "method": "Plane-wave PAW DFT. rev-vdW-DF2 made the structures and vibrations, from starts that learned potentials proposed, and r²SCAN+rVV10, optB88-vdW and RPBE are single points on those structures. optB88-vdW is close kin to rev-vdW-DF2, so their agreement shows little. RPBE has no dispersion, so it binds large fragments too weakly, to the slab and to each other. A star marks what is adsorbed. Energies are electronic, with no zero-point energy unless they say so. PET-MAD ran with D3 dispersion.", "no_result": "In DFT no start left it on the surface with the layer and the slab whole, and with no bond to a spectator that would count here as another species. That doesn't show that it can't bind.", "run_times": ["a search for a fragment's layers with the learned potential PET-MAD (118 atoms): 2,085 s on 16 vCPUs (AMD EPYC).", "anneals by molecular dynamics, and relaxations with a learned potential, and not DFT (110 atoms): 94 s on one shared H100.", "relaxations with a learned potential, and not DFT, 2 runs (110 to 112 atoms): 1 to 2 s each on one shared H100.", "rev-vdW-DF2 relaxation of a slab, 6 runs (110 to 112 atoms): 66 to 166 s each on 16 vCPUs (AMD EPYC, Intel Xeon).", "rev-vdW-DF2 single point on a slab, with a search for lower electronic states, 2 runs (110 atoms): 64 to 434 s each on 16 vCPUs (AMD EPYC).", "a search for a fragment's poses with the learned potential PET-MAD (98 atoms): 159 s on 16 vCPUs (AMD EPYC).", "a search for a fragment's poses among spectators with the learned potential PET-MAD (112 atoms): 322 s on 16 vCPUs (Intel Xeon).", "r²SCAN+rVV10 single point on a slab, with a search for lower electronic states (110 atoms): 309 s on 16 vCPUs (AMD EPYC).", "optB88-vdW single point on a slab, with a search for lower electronic states (110 atoms): 61 s on 16 vCPUs (AMD EPYC).", "RPBE single point on a slab, with a search for lower electronic states (110 atoms): 54 s on 16 vCPUs (AMD EPYC)."]}